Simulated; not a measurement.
{"formula": "La2CoIr3Si4", "space_group": "P-4m2", "property": "Bader charges", "method": {"name": "r²SCAN, with Bader's analysis of the density", "program": "our DFT code", "known_error": "In our tests on over 100 crystals, our DFT code's and VASP's mean charges of an element differed by 0.01 e in the median, and by about 0.3 e at most, in perchlorates, where our DFT code's match a calculation with all the electrons."}, "notes": ["Sites are numbered by element in the order of the structure's list, and are given only where an element's atoms differ by 0.05 e or more.", "A Bader charge is not an oxidation state: in a salt it's usually smaller, and in an alloy it also counts how the atoms share the space.", "Our own script averages the atoms' charges, and gives any maximum of the density on a bond between two like atoms of a non-metal or metalloid to those atoms.", "Electrons between the atoms, as in an electride, count as an atom's unless the density has a maximum there.", "The values leave out spin–orbit coupling.", "The remaining notes are on the crystal's structure and ground state.", "r²SCAN can give a metal moments that are too large, or that the real one lacks, and can choose the wrong order."], "structure": {"cell": {"a": 4.127, "c": 10.213}, "sites": [["La", "2g", 0, 0.5, 0.2441], ["Co", "1a", 0, 0, 0], ["Ir", "1b", 0.5, 0.5, 0], ["Ir", "1c", 0.5, 0.5, 0.5], ["Ir", "1d", 0, 0, 0.5], ["Si", "2g", 0, 0.5, 0.622], ["Si", "2g", 0, 0.5, 0.8867]], "relaxed_in": "r²SCAN", "starting_structure": "a guess, made by putting other elements into another crystal's structure, and relaxing or resizing it with learned potentials"}, "values": {"mean_charges_e": {"La": 1.58, "Co": -0.24, "Ir": -1.64, "Si": 0.5}, "charges_of_unlike_sites_e": {"Ir1": -1.99, "Ir2": -1.47, "Ir3": -1.47, "Si1": 0.69, "Si2": 0.32}, "mean_basin_volumes_Å3": {"La": 19.9, "Co": 13.6, "Ir": 22.0, "Si": 13.6}}, "ground_state": {"method": "r²SCAN", "program": "our DFT code", "energy_above_hull_meV_per_atom": 0, "magnetic_order": "antiferromagnetic"}, "run_times": {"this_property": ["Our DFT code, r²SCAN single point with Bader charges (40 atoms, 144 k-points, spin-polarised): 5.7 min on 16 vCPUs (AMD EPYC)."]}}